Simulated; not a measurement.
{"material": "Pnma CaTiO₃(010) on I-42d ZnSnP₂(100)", "family": "junctions of semiconductors and insulators", "design": {"substrate": "ZnSnP2", "film": "CaTiO3", "fit": 1}, "method": "One abrupt interface between two stoichiometric slabs in vacuum, at 0 K, with the film strained to the substrate. Indices are on the axes of each space group's standard setting. Each crystal was relaxed beforehand in r²SCAN+rVV10 in VASP. The learned potential PET-MAD ranked its faces and endings, and with D3 chose the arrangement, and but for magnetic metals and some other magnets set the film's thinning and inner displacements and each slab's far face, which DFT holds as they are. r²SCAN+rVV10 in our DFT code (PAW, 480 eV, dipole correction) relaxed up to 6 Å on each side of the interface, and the same atoms of each slab alone, for up to three pairs of endings. The values are those of the pair with the highest work of separation less the cost of its two cuts, which is the potential's less what the bare slabs gain in DFT. Band edges are those of the unstrained bulk crystals in HSE06, plus any spin–orbit shift from r²SCAN in VASP, lined up by the atoms' potentials in each slab's middle, and followed to the interface along any field there.", "check_against_measurements": {"summary": "The valence offsets were compared with published measurements on 103 pairs, whatever face was measured, and the conduction offsets on 40, many of them derived from measured gaps. They were 0.91 and 0.93 eV off (root mean square). Half of the valence offsets were within 0.38 eV, but 19 missed by over 1 eV, and the worst by 3.9 eV. Sorted afterwards, those with a face that is said to be made neutral by a partly filled plane, or with a warning of a field, did no better than predicting no change, and those with a gap of over 6 eV were about 1.2 eV off. The work and the dipole are unchecked. About a fifth of the library was added after this comparison: most of its magnets, ordered alloys and semimetals, every crystal of over 24 atoms, and those with Pr, Nd or a noble gas.", "properties": {"valence offset": {"bar": "missed, with a mean error in a change of 0.92 eV, against a bar of 0.35 and 1.76 for predicting no change", "least_change_taken_as_resolved": "0.95 eV"}, "conduction offset": {"bar": "missed, with a mean error in a change of 0.70 eV, against a bar of 0.35 and 1.42 for predicting no change", "least_change_taken_as_resolved": "0.95 eV"}}}, "warnings": ["Nothing tests how far the two crystals would react in time, or whether this interface could be grown. Other faces, endings or oxygen contents can give very different values."], "caution": "Some of these results are doubtful; see the notes after them.", "substrate": {"formula": "ZnSnP2", "space_group": "I-42d", "lattice_lengths_A": [5.631, 5.631, 11.285], "face": "(100)", "cells_in_the_ending": 1, "outer_planes_before_relaxing": "P₂, Zn₂Sn₂ at 1.5 Å, P₄ at 2.9 Å (the cut goes through a plane of P₄, and leaves it partly filled, with P₂)", "on_the_relaxed_bare_face": "each element's outermost atom lies at a depth of 0.0 Å for P, 1.4 Å for Sn and 1.6 Å for Zn", "hse06_gap_eV": 1.72, "r2scan_rvv10_gap_without_spin_orbit_coupling_eV": 1.29, "spin_orbit_coupling_included": true, "bare_ionisation_energy_eV": 5.56, "bare_electron_affinity_eV": 3.84}, "film": {"formula": "CaTiO3", "space_group": "Pnma", "lattice_lengths_A": [5.444, 7.62, 5.363], "face": "(010)", "cells_in_the_ending": 1, "outer_planes_before_relaxing": "O₂, Ti₂ at 0.3 Å, O₂ at 0.6 Å, Ca₂O₂ at 2.2 Å", "on_the_relaxed_bare_face": "each element's outermost atom lies at a depth of 0.0 Å for O, 0.3 Å for Ti and 1.9 Å for Ca", "note": "The lattice lengths are the unstrained crystal's, and the bare levels the strained film's.", "hse06_gap_eV": 3.93, "r2scan_rvv10_gap_without_spin_orbit_coupling_eV": 2.82, "spin_orbit_coupling_included": false, "bare_ionisation_energy_eV": 7.38, "bare_electron_affinity_eV": 3.45}, "fit": "2 cells of CaTiO₃(010) on 1 of ZnSnP₂(100), with [001] along [010], in 63.5 Å² and 164 atoms; the film is strained by +5.0% and +3.6% in the plane and −2.1% along its normal", "values": {"valence_offset_eV": -2.44, "conduction_offset_eV": -0.23, "work_of_separation_J_per_m2": 0.61, "shortest_distance_across_A": 1.59, "interface_dipole_eV": -0.62, "alignment": "staggered (type II), with the lower conduction edge in CaTiO₃ and the higher valence edge in ZnSnP₂"}, "standard_errors": {}, "definitions": {"valence_offset_eV": "The film's valence edge less the substrate's.", "conduction_offset_eV": "The film's conduction edge less the substrate's.", "work_of_separation_J_per_m2": "The energy to part the interface into two relaxed slabs, with the film still strained.", "shortest_distance_across_A": "The shortest distance between an atom of the substrate and one of the film.", "interface_dipole_eV": "How far joining raises the film's levels against the substrate's, from where a common vacuum level puts them."}, "search": ["the learned potential PET-MAD, with D3's dispersion, relaxed 64 placings of 2 pairs of endings, and has a work of separation of 0.60 J/m² for this one", "ZnSnP₂ ends, before relaxing and in one cell of its face, in P₂, Zn₂Sn₂ at 1.5 Å, P₄ at 2.9 Å (the cut goes through a plane of P₄, and leaves it partly filled, with P₂)", "CaTiO₃ ends, before relaxing and in one cell of its face, in O₂, Ti₂ at 0.3 Å, O₂ at 0.6 Å, Ca₂O₂ at 2.2 Å"], "other_endings": ["in the same DFT with CaTiO₃ ending in Ca₂O₂, O₂ at 1.6 Å, Ti₂ at 1.9 Å, O₂ at 2.2 Å, which ranks 0.27 J/m² behind: valence offset −2.71 eV, conduction offset −0.50 eV, dipole −2.69 eV and work of separation 0.34 J/m², with a bare ionisation energy of 5.58 eV for CaTiO₃ and O–P nearest across (its joined cell's furthest atom, of Zn, moved 0.98 Å; less sure, for a field in a slab and next to no gap in the joined cell)"], "bonding": "shortest distance across 1.59 Å (O–P, the film's atom first); contacts within 1.17 times their covalent radii and 0.7 Å of both atoms' shortest: O–P 1.6 per nm² at 1.59 Å, Ti–P 3.1 per nm² at 2.68–2.71 Å", "structure": {"cell_A": [[5.631, 0.0, 0.0], [0.0, 11.285, 0.0], [0.0, 0.0, 56.0]], "symbols": "P P Zn Zn Sn Sn P P P P Zn Zn Sn Sn P P P P Zn Zn Sn Sn P P P P Zn Zn Sn Sn P P P P Zn Zn Sn Sn P P P P Zn Zn Sn Sn P P P P Zn Zn Sn Sn P P P P Zn Zn Sn Sn P P Ca Ca O O O O Ti Ti O O Ca Ca O O O O Ti Ti O O Ca Ca O O O O Ti Ti O O Ca Ca O O O O Ti Ti O O Ca Ca O O O O Ti Ti O O Ca Ca O O O O Ti Ti O O Ca Ca O O O O Ti Ti O O Ca Ca O O O O Ti Ti O O Ca Ca O O O O Ti Ti O O Ca Ca O O O O Ti Ti O O", "substrate_atoms": 64, "positions_from_the_learned_potential_A": [[3.42, 9.41, 7.43], [1.91, 7.8, 7.46], [2.51, 6.19, 9.05], [0.53, 2.21, 9.32], [2.36, 0.15, 8.84], [5.53, 8.64, 8.88], [1.47, 4.25, 10.07], [4.26, 1.26, 10.26], [4.21, 7.05, 10.35], [1.33, 9.9, 10.55], [5.59, 11.28, 11.77], [2.81, 8.47, 11.71], [0.03, 5.6, 11.73], [2.88, 2.81, 11.69], [4.22, 9.87, 13.01], [1.53, 7.05, 13.13], [1.28, 1.41, 13.13], [4.22, 4.23, 13.26], [2.82, 5.64, 14.54], [0.0, 2.82, 14.54], [2.82, 11.28, 14.54], [0.0, 8.46, 14.54], [1.41, 4.23, 15.82], [4.35, 1.41, 15.95], [4.1, 7.05, 15.95], [1.41, 9.87, 16.07], [0.0, 0.0, 17.36], [2.82, 8.46, 17.36], [0.0, 5.64, 17.36], [2.82, 2.82, 17.36], [4.22, 9.87, 18.64], [1.53, 7.05, 18.76], [1.28, 1.41, 18.76], [4.22, 4.23, 18.89], [2.82, 5.64, 20.17], [0.0, 2.82, 20.17], [2.82, 0.0, 20.17], [0.0, 8.46, 20.17], [1.41, 4.23, 21.46], [4.35, 1.41, 21.58], [4.1, 7.05, 21.58], [1.41, 9.87, 21.7], [0.0, 0.0, 22.99], [2.82, 8.46, 22.99], [0.0, 5.64, 22.99], [2.82, 2.82, 22.99], [4.22, 9.87, 24.27], [1.53, 7.05, 24.41], [1.31, 1.38, 24.4], [4.24, 4.22, 24.5], [2.82, 5.57, 25.79], [0.03, 2.83, 25.79], [2.83, 11.25, 25.84], [5.58, 8.45, 25.79], [1.41, 4.24, 27.09], [4.34, 1.45, 27.19], [4.17, 6.94, 27.21], [1.36, 9.81, 27.39], [0.34, 0.38, 28.42], [2.32, 7.85, 28.26], [0.39, 5.94, 28.69], [2.88, 2.91, 28.64], [1.54, 1.41, 30.04], [4.11, 4.75, 29.99], [3.11, 2.71, 48.32], [5.63, 11.18, 48.32], [3.41, 0.44, 48.57], [5.34, 8.9, 48.57], [1.31, 1.43, 47.08], [1.81, 9.89, 47.08], [0.14, 2.9, 46.8], [2.95, 0.07, 46.81], [4.55, 10.38, 46.44], [4.2, 1.92, 46.43], [2.93, 8.91, 44.83], [0.09, 0.48, 44.84], [2.52, 0.14, 44.88], [0.62, 2.96, 44.87], [4.19, 1.9, 43.35], [4.63, 10.31, 43.35], [2.8, 0.22, 42.99], [5.61, 3.1, 43.07], [1.8, 9.94, 42.71], [1.39, 1.42, 42.73], [2.91, 2.84, 41.19], [0.14, 0.05, 41.18], [3.42, 0.38, 41.17], [5.34, 8.79, 41.17], [1.37, 1.42, 39.6], [1.72, 9.87, 39.61], [0.22, 3.19, 39.3], [2.99, 0.38, 39.28], [4.6, 10.3, 39.0], [4.11, 1.83, 38.97], [2.97, 8.98, 37.45], [0.11, 0.52, 37.46], [2.53, 0.07, 37.44], [0.61, 2.92, 37.43], [4.08, 1.82, 35.77], [4.54, 10.25, 35.98], [2.88, 0.45, 35.6], [0.27, 3.29, 35.59], [1.56, 9.89, 35.28], [1.31, 1.38, 35.41], [3.23, 3.3, 33.67], [0.15, 0.27, 33.75], [3.34, 11.22, 33.8], [5.17, 8.66, 33.75], [1.78, 1.73, 32.71], [1.21, 10.08, 32.16], [0.61, 2.96, 31.99], [3.14, 0.4, 31.97], [4.08, 10.0, 31.58], [4.53, 1.47, 31.96], [3.11, 8.35, 48.32], [5.63, 5.53, 48.32], [3.41, 6.08, 48.57], [5.34, 3.26, 48.57], [1.31, 7.07, 47.08], [1.81, 4.25, 47.08], [0.14, 8.54, 46.8], [2.95, 5.71, 46.81], [4.55, 4.74, 46.44], [4.2, 7.57, 46.43], [2.93, 3.26, 44.83], [0.09, 6.12, 44.84], [2.52, 5.78, 44.88], [0.62, 8.6, 44.87], [4.19, 7.54, 43.35], [4.63, 4.67, 43.35], [2.8, 5.86, 42.99], [5.61, 8.75, 43.07], [1.8, 4.3, 42.71], [1.39, 7.06, 42.73], [2.91, 8.49, 41.19], [0.14, 5.69, 41.18], [3.42, 6.02, 41.17], [5.34, 3.15, 41.17], [1.37, 7.06, 39.6], [1.72, 4.22, 39.61], [0.22, 8.83, 39.3], [2.99, 6.02, 39.28], [4.6, 4.66, 39.0], [4.11, 7.47, 38.97], [2.97, 3.33, 37.45], [0.11, 6.16, 37.46], [2.53, 5.71, 37.44], [0.61, 8.56, 37.43], [4.14, 7.42, 35.94], [4.68, 4.63, 35.91], [2.93, 6.06, 35.59], [0.07, 8.89, 35.64], [1.84, 4.22, 35.35], [1.43, 7.03, 35.22], [2.75, 8.91, 33.57], [0.17, 5.93, 33.5], [3.46, 5.74, 33.68], [5.5, 3.27, 33.71], [1.64, 7.29, 32.13], [1.71, 4.42, 32.01], [5.49, 8.89, 31.98], [2.98, 6.13, 31.91], [4.62, 4.2, 31.41], [4.46, 7.17, 31.63]], "relaxed_positions_A": [[3.42, 9.41, 7.43], [1.91, 7.8, 7.46], [2.51, 6.19, 9.05], [0.53, 2.21, 9.32], [2.36, 0.15, 8.84], [5.53, 8.64, 8.88], [1.47, 4.25, 10.07], [4.26, 1.26, 10.26], [4.21, 7.05, 10.35], [1.33, 9.9, 10.55], [5.59, 11.28, 11.77], [2.81, 8.47, 11.71], [0.03, 5.6, 11.73], [2.88, 2.81, 11.69], [4.22, 9.87, 13.01], [1.53, 7.05, 13.13], [1.28, 1.41, 13.13], [4.22, 4.23, 13.26], [2.82, 5.64, 14.54], [0.0, 2.82, 14.54], [2.82, 11.28, 14.54], [0.0, 8.46, 14.54], [1.41, 4.23, 15.82], [4.35, 1.41, 15.95], [4.1, 7.05, 15.95], [1.41, 9.87, 16.07], [0.0, 0.0, 17.36], [2.82, 8.46, 17.36], [0.0, 5.64, 17.36], [2.82, 2.82, 17.36], [4.22, 9.87, 18.64], [1.53, 7.05, 18.76], [1.28, 1.41, 18.76], [4.22, 4.23, 18.89], [2.82, 5.64, 20.17], [0.0, 2.82, 20.17], [2.82, 0.0, 20.17], [0.0, 8.46, 20.17], [1.41, 4.23, 21.46], [4.35, 1.41, 21.58], [4.1, 7.05, 21.58], [1.41, 9.87, 21.7], [0.0, 0.0, 22.99], [2.82, 8.46, 22.99], [0.0, 5.64, 22.99], [2.82, 2.82, 22.99], [4.22, 9.87, 24.27], [1.52, 7.06, 24.41], [1.3, 1.38, 24.41], [4.24, 4.22, 24.5], [2.81, 5.59, 25.78], [0.04, 2.84, 25.79], [2.84, 11.26, 25.84], [5.56, 8.45, 25.8], [1.4, 4.25, 27.09], [4.36, 1.45, 27.19], [4.16, 6.93, 27.22], [1.36, 9.82, 27.4], [0.35, 0.39, 28.43], [2.33, 7.88, 28.26], [0.39, 5.97, 28.69], [2.9, 2.94, 28.62], [1.58, 1.42, 30.04], [4.11, 4.79, 30.01], [3.12, 2.71, 48.33], [5.64, 11.18, 48.33], [3.41, 0.44, 48.58], [5.34, 8.9, 48.58], [1.31, 1.43, 47.09], [1.81, 9.89, 47.09], [0.15, 2.9, 46.81], [2.96, 0.07, 46.81], [4.56, 10.38, 46.45], [4.2, 1.92, 46.44], [2.94, 8.91, 44.84], [0.1, 0.48, 44.85], [2.53, 0.14, 44.89], [0.63, 2.96, 44.88], [4.2, 1.9, 43.36], [4.64, 10.31, 43.35], [2.81, 0.22, 43.0], [5.62, 3.1, 43.07], [1.8, 9.94, 42.72], [1.4, 1.41, 42.74], [2.92, 2.84, 41.2], [0.14, 0.05, 41.19], [3.43, 0.38, 41.18], [5.35, 8.79, 41.18], [1.37, 1.42, 39.6], [1.73, 9.87, 39.62], [0.22, 3.19, 39.31], [2.99, 0.38, 39.29], [4.6, 10.3, 39.01], [4.11, 1.82, 38.98], [2.98, 8.98, 37.46], [0.12, 0.52, 37.47], [2.53, 0.07, 37.45], [0.62, 2.92, 37.44], [4.07, 1.83, 35.77], [4.58, 10.25, 35.99], [2.88, 0.44, 35.6], [0.28, 3.28, 35.6], [1.6, 9.87, 35.29], [1.3, 1.37, 35.41], [3.23, 3.29, 33.68], [0.15, 0.22, 33.75], [3.36, 11.21, 33.8], [5.2, 8.69, 33.75], [1.78, 1.71, 32.72], [1.26, 10.07, 32.15], [0.61, 2.94, 32.01], [3.18, 0.37, 31.96], [4.14, 10.0, 31.58], [4.55, 1.46, 31.96], [3.12, 8.35, 48.33], [5.64, 5.53, 48.33], [3.41, 6.08, 48.58], [5.34, 3.26, 48.58], [1.31, 7.07, 47.09], [1.81, 4.25, 47.09], [0.15, 8.54, 46.81], [2.96, 5.71, 46.81], [4.56, 4.74, 46.45], [4.2, 7.57, 46.44], [2.94, 3.26, 44.84], [0.1, 6.12, 44.85], [2.53, 5.78, 44.89], [0.63, 8.6, 44.88], [4.2, 7.54, 43.36], [4.64, 4.67, 43.35], [2.81, 5.86, 43.0], [5.62, 8.74, 43.07], [1.8, 4.3, 42.72], [1.4, 7.06, 42.74], [2.92, 8.49, 41.2], [0.14, 5.69, 41.19], [3.43, 6.02, 41.18], [5.35, 3.15, 41.18], [1.37, 7.06, 39.6], [1.73, 4.22, 39.62], [0.22, 8.83, 39.31], [2.99, 6.02, 39.29], [4.6, 4.66, 39.01], [4.11, 7.47, 38.98], [2.98, 3.33, 37.46], [0.12, 6.16, 37.47], [2.53, 5.71, 37.45], [0.62, 8.56, 37.44], [4.13, 7.43, 35.93], [4.69, 4.64, 35.91], [2.92, 6.06, 35.6], [0.1, 8.88, 35.65], [1.85, 4.2, 35.36], [1.4, 7.01, 35.24], [2.8, 8.9, 33.56], [0.14, 5.91, 33.52], [3.43, 5.73, 33.69], [5.5, 3.29, 33.71], [1.58, 7.29, 32.15], [1.72, 4.41, 32.01], [5.55, 8.86, 31.98], [2.93, 6.12, 31.91], [4.65, 4.16, 31.38], [4.42, 7.18, 31.66]], "largest_force_eV_per_A": 0.016}, "notes_on_the_results": {"known_limit": "Our DFT code often warns that a k-mesh, which is shifted off Γ, lacks the crystal's symmetry. For 107 bulk crystals with that warning, the HSE06 gaps were within 0.1 eV of VASP's. Its effect on the slabs is untested. ", "warnings": ["ZnSnP₂'s bare levels, and so the dipole, are those of its partly filled plane, and may be far from a real surface's. So may the line-up, where the crystals hardly bond.", "In the slab of CaTiO₃, the elements' potentials have shifted from the bulk's by amounts that differ by 0.35 eV, and their mean places its edges.", "The crystals have begun to react or mix, and the values include that. These atoms have lost at least half of their shortest bonds to their own crystal, and are bonded to the other: 1 O of CaTiO₃ (from Ti to P)."]}, "run_times": ["structure search with the learned potential PET-MAD and D3 (164 atoms): 407 s on 16 vCPUs (Intel Xeon).", "r²SCAN+rVV10 potentials and edges of a bulk crystal in our DFT code, 2 runs (8 to 20 atoms): 7 to 10 s each on 16 vCPUs (AMD EPYC).", "HSE06 band edges of a bulk crystal in our DFT code (8 atoms): 9 s on 16 vCPUs (AMD EPYC).", "HSE06 band edges of a bulk crystal in our DFT code (20 atoms): 12 s on 60 vCPUs (AMD EPYC).", "r²SCAN+rVV10 relaxation of a slab in our DFT code, 5 runs (64 to 164 atoms): 55 to 2,605 s each on 16 vCPUs (AMD EPYC, Intel Xeon).", "r²SCAN+rVV10 single point of a slab in our DFT code, 5 runs (64 to 164 atoms): 25 to 303 s each on 16 vCPUs (AMD EPYC, Intel Xeon)."]}